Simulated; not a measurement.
{"formula": "K2BaPa2O7", "space_group": "I4/mmm", "property": "orbital make-up of the electronic states", "method": {"name": "r²SCAN, with Löwdin's projections of the states", "program": "our DFT code", "known_error": "In our tests on 61 crystals, our DFT code and VASP agreed within 0.05 eV on a centre and 1 point on a share nine times in ten, but another choice of orbitals often changes a share by 10 to 60% of itself, and typically moves a centre by 0.1 eV, or by 0.3 for an early metal's d and 0.7 for a metal's p."}, "notes": ["Our DFT code projects the states on free atoms' orbitals, made orthogonal by Löwdin's method, and our own script averages over energy, so counts and shares are approximate.", "A shell's centre is the mean energy of the middle 80% of its filled states, over all its element's atoms, and its marks are the means around their 10% and 90% points. Its count includes its share of the bonds, so a formally empty shell has one too.", "What a shell has below the lowest energy that is counted, as in the 2s bands of N, O and F, is left out, so its count can be short.", "Energies are from the valence-band top, and states are counted down to −12 eV, or −17 for K 3p and Ba 5p. A shell may have gaps between its marks, so its centre is a mean and needn't be a level. Weight in a distant band can pull a mark far out, and the centre too.", "In reality the 5f states of Pa are much changed by spin–orbit coupling and by correlation, which are left out, so their figures are only a rough guide.", "The shares of the highest filled and the lowest empty state are means over any states that are degenerate with them. Those within 0.3 eV can differ, since a flatter band nearby can outweigh that state.", "The rest of the states lies in shells that aren't named, such as most elements' outer s, or in no orbital, as between the atoms. Most metals' empty p shells aren't projected on, so their neighbours' counts and shares take in part of that weight.", "The empty d shell of Ba is projected on for the shares, and not for the counts.", "The d shells of Ba and Pa are wide enough to take in part of the neighbours' states, so their weight in the filled states can be too high.", "These states are calculated without spin–orbit coupling, which would split Ba 5p.", "The remaining notes are on the crystal's structure and ground state.", "Few compounds of Pa have been made, so a missing competing phase is likelier than usual.", "Where empty 5f levels set the gap, that in r²SCAN can be far narrower than a hybrid functional's, and we haven't tested it against measurement.", "With spin–orbit coupling a gap in r²SCAN is usually too narrow, so it needn't be nearer the real one than the gap without."], "values": {"filled_shells": {"K 3p": {"electrons_per_atom": 6.0, "centre_eV": -12.47, "lower_mark_eV": -12.7, "upper_mark_eV": -12.3}, "Ba 5p": {"electrons_per_atom": 5.9, "centre_eV": -11.3, "lower_mark_eV": -11.4, "upper_mark_eV": -10.7}, "Pa 6d": {"electrons_per_atom": 1.7, "centre_eV": -2.92, "lower_mark_eV": -3.9, "upper_mark_eV": -1.8}, "Pa 5f": {"electrons_per_atom": 1.5, "centre_eV": -1.67, "lower_mark_eV": -2.7, "upper_mark_eV": -0.4}, "O 2p": {"electrons_per_atom": 4.8, "centre_eV": -1.88, "lower_mark_eV": -3.4, "upper_mark_eV": -0.5}}, "shares_within_0.3_eV_of_the_valence_band_top_percent": {"O 2p": 74, "Pa 5f": 14, "Pa 6d": 1, "Ba 5d": 1, "the rest": 11}, "shares_within_0.3_eV_of_the_conduction_band_bottom_percent": {"Pa 5f": 97, "Ba 5d": 1, "the rest": 1}, "shares_of_the_highest_filled_state_percent": {"O 2p": 77, "Pa 5f": 12, "the rest": 12}, "shares_of_the_lowest_empty_state_percent": {"Pa 5f": 90, "Ba 5d": 6, "Pa 6d": 3}}, "structure": {"cell": {"a": 4.407, "c": 22.429}, "sites": [["K", "4e", 0, 0, 0.1946], ["Ba", "2a", 0, 0, 0], ["Pa", "4e", 0, 0, 0.4007], ["O", "2b", 0, 0, 0.5], ["O", "4e", 0, 0, 0.3111], ["O", "8g", 0, 0.5, 0.0884]], "relaxed_in": "r²SCAN", "starting_structure": "a guess, made by putting other elements into another crystal's structure, and relaxing or resizing it with learned potentials"}, "ground_state": {"method": "r²SCAN", "program": "our DFT code", "energy_above_hull_meV_per_atom": 0, "magnetic_order": "none"}, "notes_on_the_results": {"notes": ["The highest energy at which K 3p holds most of the states is −12.22 eV, and the next band begins 0.75 eV above that. The highest energy at which Ba 5p holds most of the states is −11.17 eV, and the next band begins 7.00 eV above that."]}, "run_times": {"this_property": ["Our DFT code, r²SCAN single point with density of states, 2 runs (12 atoms, 6×6×6 k-mesh, 13×13×13 k-mesh for the density of states): 10 to 24 s each on 16 vCPUs.", "Of these, the runs added for the analysis of the shells (methods run: r²SCAN) used 6.4 vCPU-minutes.", "Of these, the runs added for the analysis of the band edges (methods run: r²SCAN) used 2.7 vCPU-minutes.", "A calculation may also rest on runs that weren't added for it."]}}